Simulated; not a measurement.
{"formula": "YGaTe3", "space_group": "Ama2", "property": "Seebeck coefficient against doping and temperature", "of": {"carriers": "holes"}, "method": {"name": "Boltzmann equation at a constant relaxation time, on r²SCAN's bands with spin–orbit coupling and without rVV10", "program": "The DFT code and BoltzTraP2 26.3.1", "known_error": "In our tests on 18 doped crystals with gaps under 1 eV in r²SCAN, it missed 76 measured coefficients by 24 μV/K in the median, and nine in ten by under 100. Our checks add no k-points between the lines that a note describes, so a value can occasionally be off by several times what they show, above all where many bands cross near an edge, as in a supercell."}, "notes": ["The undoped values hang on the gap, and the coefficient above all on the assumption that electrons and holes have the same relaxation time. At 300 K they hold only for a perfect crystal, since a real one's defects can outnumber so few carriers.", "Each mass is that of one parabolic band with as many holes and the same conductivity or Seebeck coefficient. Those are of the holes alone, and count the undoped crystal's own among them.", "The values without an axis are for grains of all orientations side by side.", "While one sign of carrier conducts, the coefficient depends on how the relaxation time changes with energy, and not on its length. The second set of values has scattering in proportion to the density of states, which in doped crystals missed measurements by more, nearly always falling short, and sometimes had the wrong sign.", "The highest power factor is sought among the dopings of 10¹⁷ to 10²¹ per cm³ that give the coefficient the carriers' own sign, and leave the Fermi level within 0.5 eV of the gap.", "Doping only moves the Fermi level in the static crystal's bands, which is crude at 10²¹ per cm³. Phonon drag and polarons are left out, and whether the crystal can be so doped or so heated isn't calculated.", "The remaining notes are on the crystal's structure and ground state.", "Without spin–orbit coupling, a narrow gap in r²SCAN+rVV10 of a compound of Sb, Te, Hg or Tl can be too wide as well as too narrow.", "With spin–orbit coupling a gap in r²SCAN+rVV10 is usually too narrow, so it needn't be nearer the real one than the gap without."], "caution": "Some of these results are doubtful; see the notes after them.", "values": {"net_doping_per_cm3": [1e+18, 1e+19, 1e+20, 1e+21], "seebeck_coefficient_microvolt_per_K": {"300 K": [400, 213, 74, 26], "600 K": [452, 304, 128, 51], "900 K": [19, 315, 175, 73]}, "seebeck_coefficient_with_scattering_by_density_of_states_microvolt_per_K": {"300 K": [331, 147, 43, -16], "600 K": [357, 239, 81, -20], "900 K": [-90, 229, 114, -13]}, "seebeck_coefficient_by_axis_microvolt_per_K": {"a": {"300 K": [402, 215, 74, 29], "600 K": [459, 304, 128, 56], "900 K": [66, 320, 172, 79]}, "b": {"300 K": [368, 178, 38, 14], "600 K": [366, 259, 95, 37], "900 K": [-150, 240, 150, 55]}, "c": {"300 K": [407, 223, 79, 23], "600 K": [459, 315, 138, 44], "900 K": [-35, 318, 186, 61]}}, "conductivity_over_relaxation_time_1e18_per_ohm_m_s": {"300 K": [0.071, 0.69, 5.4, 25], "600 K": [0.062, 0.57, 4.9, 25], "900 K": [0.21, 0.51, 4.3, 24]}, "conductivity_over_relaxation_time_by_axis_1e18_per_ohm_m_s": {"a": {"300 K": [0.15, 1.4, 11, 47], "600 K": [0.13, 1.2, 10, 48], "900 K": [0.41, 1.1, 8.9, 48]}, "b": {"300 K": [0.021, 0.19, 0.87, 4.2], "600 K": [0.014, 0.12, 0.75, 3.7], "900 K": [0.059, 0.095, 0.64, 3.3]}, "c": {"300 K": [0.045, 0.44, 3.9, 24], "600 K": [0.043, 0.4, 3.6, 23], "900 K": [0.17, 0.38, 3.2, 20]}}, "undoped_seebeck_coefficient_microvolt_per_K": {"300 K": -113, "600 K": -97, "900 K": -95}, "undoped_seebeck_coefficient_with_scattering_by_density_of_states_microvolt_per_K": {"300 K": -344, "600 K": -240, "900 K": -169}, "undoped_seebeck_coefficient_by_axis_microvolt_per_K": {"a": {"300 K": null, "600 K": -48, "900 K": -47}, "b": {"300 K": -374, "600 K": -296, "900 K": -229}, "c": {"300 K": -162, "600 K": -125, "900 K": -155}}, "undoped_conductivity_over_relaxation_time_1e18_per_ohm_m_s": {"300 K": 6.4e-05, "600 K": 0.023, "900 K": 0.21}, "undoped_conductivity_over_relaxation_time_by_axis_1e18_per_ohm_m_s": {"a": {"300 K": 0.00012, "600 K": 0.045, "900 K": 0.41}, "b": {"300 K": 2.7e-05, "600 K": 0.0084, "900 K": 0.066}, "c": {"300 K": 4.3e-05, "600 K": 0.017, "900 K": 0.17}}, "undoped_carriers_of_each_sign_per_cm3": {"300 K": 390000000000000.0, "600 K": 1.6e+17, "900 K": 1.8e+18}, "fermi_level_below_the_valence_band_top_eV": {"300 K": [-0.05, 0.01, 0.13, 0.47], "600 K": [-0.17, -0.05, 0.11, 0.45], "900 K": [-0.25, -0.13, 0.07, 0.43]}, "conductivity_mass_in_electron_masses": {"300 K": [0.39, 0.41, 0.52, 1.1], "600 K": [0.49, 0.5, 0.58, 1.1], "900 K": [0.58, 0.59, 0.66, 1.2]}, "seebeck_mass_in_electron_masses": {"300 K": [0.48, 0.5, 0.55, 0.87], "600 K": [0.52, 0.53, 0.53, 0.86], "900 K": [0.54, 0.54, 0.55, 0.84]}, "highest_power_factor_over_relaxation_time_1e10_W_per_m_K2_s": {"300 K": 3.7, "600 K": 8.3, "900 K": 13}, "doping_at_that_power_factor_per_cm3": {"300 K": 3e+19, "600 K": 6e+19, "900 K": 1e+20}, "seebeck_coefficient_at_that_power_factor_microvolt_per_K": {"300 K": 132, "600 K": 160, "900 K": 159}, "gap_of_these_bands_eV": 0.5}, "structure": {"cell": {"a": 4.266, "b": 23.641, "c": 7.068}, "sites": [["Y", "4b", 0.25, 0.168, 0], ["Ga", "4b", 0.25, 0.3784, 0.0747], ["Te", "4b", 0.25, 0.0687, 0.7189], ["Te", "4b", 0.25, 0.2769, 0.2401], ["Te", "4b", 0.25, 0.3959, 0.7139]], "relaxed_in": "r²SCAN+rVV10", "starting_structure": "a guess, made by putting other elements into a known structure and scaling its cell"}, "ground_state": {"method": "r²SCAN+rVV10", "program": "dft", "energy_above_hull_meV_per_atom": 55, "magnetic_order": "none"}, "notes_on_the_results": {"notes": ["The undoped crystal's own electrons and holes change the coefficient by 10 μV/K or more up to 10¹⁸ per cm³ at 600 K and up to 10¹⁹ at 900 K, and the second set's often at heavier doping and lower temperature too. Those values hang on the gap, and on giving electrons and holes the same relaxation time. r²SCAN usually makes a gap too narrow. HSE06 gives these bands a gap of 0.84 eV.", "The bands have a gap of 0.50 eV, against a gap of 0.68 eV without spin–orbit coupling.", "Within 0.3 eV of their top, the valence bands have maxima at Γ (one valley).", "The sums count the calculated bands' states within 1.2 eV of the band edges, with BoltzTraP2's limit on the Fermi function's argument (fd._FD_XMAX) set to 60. For the second set, our script finds the mean squared velocity at each energy in bins of 0.005 meV, on up to eight randomly shifted k-meshes.", "BoltzTraP2 interpolated the bands from 573 k-points that symmetry leaves distinct, and misses further points near the edges by about 1 meV. The crystal's lattice planes lie up to 11.8 Å apart, so each k-point near a band edge was put on a line of 16 across the zone, at right angles to those planes. As a check, the sums were repeated with lines of half as many, and with a Fourier series that is smoother from one line to the next, each time with other random shifts. That changes the given tables of Seebeck coefficients and conductivities by 3% or less, with a coefficient's size taken as at least 86 μV/K and at most 500. Any that it changes by over 5%, or doesn't give, is null, as is an axis's coefficient wherever its conductivity is. So is any mass or power factor that rests on one, or itself changes by over 10%, or whose best doping isn't settled."]}, "run_times": {"this_property": ["r²SCAN single point, 2 runs (10 atoms): 14 s (32 k-points) and 23 s (112 k-points) on 4 vCPUs (AMD EPYC).", "r²SCAN single point with band energies (10 atoms, 60 k-points, bands at 91 k-points): 20 s on 16 vCPUs (AMD EPYC).", "r²SCAN single point with band energies (10 atoms, 60 k-points, bands at 8 k-points): 26 s on 4 vCPUs (AMD EPYC).", "r²SCAN+SOC single point with band energies, 4 runs (10 atoms, 60 k-points): from 42 s (bands at 28 k-points) to 75 s (bands at 71 k-points) on 16 vCPUs (Intel Xeon), summing to 4.2 min.", "r²SCAN+SOC single point with band energies, 2 runs (10 atoms, 60 k-points): 4.4 min (bands at 183 k-points) and 6.0 min (bands at 182 k-points) on 16 vCPUs (Intel Xeon).", "BoltzTraP2, band interpolation and Boltzmann transport, 3 runs (10 atoms, 16 bands): from 22 s to 29 s (both of those: 573 irreducible k-points) on 4 vCPUs (Intel Xeon), summing to 76 s.", "BoltzTraP2, band interpolation and search for valleys (10 atoms, 16 bands, 214 irreducible k-points): 8 s on 4 vCPUs (Intel Xeon).", "Together these used 4.2 vCPU-hours."]}}